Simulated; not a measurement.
{"formula": "Cs2LiCmAt6", "space_group": "Fm-3m", "property": "orbital make-up of the electronic states", "method": {"name": "r²SCAN+rVV10, with Löwdin's projections of the states", "program": "our DFT code", "known_error": "In our tests on 61 crystals, our DFT code and VASP agreed within 0.05 eV on a centre and 1 point on a share nine times in ten, but another choice of orbitals often changes a share by 10 to 60% of itself, and typically moves a centre by 0.1 eV, or by 0.3 for an early metal's d and 0.7 for a metal's p."}, "notes": ["Our DFT code projects the states on free atoms' orbitals, made orthogonal by Löwdin's method, and our own script averages over energy, so counts and shares are approximate.", "A shell's centre is the mean energy of the middle 80% of its filled states, over all its element's atoms, and its marks are the means around their 10% and 90% points. Its count includes its share of the bonds, so a formally empty shell has one too.", "Energies are from the valence-band top, and states are counted down to −12 eV, or −17 for Cs 5p, Cm 6d and At 6p. A shell may have gaps between its marks, so its centre is a mean and needn't be a level. Weight in a distant band can pull a mark far out, and the centre too.", "In reality the 5f states of Cm are much changed by spin–orbit coupling and by correlation, which are left out, so their figures are only a rough guide.", "The shares of the highest filled and the lowest empty state are means over any states that are degenerate with them. Those within 0.3 eV can differ, since a flatter band nearby can outweigh that state.", "The rest of the states lies in shells that aren't named, such as most elements' outer s, or in no orbital, as between the atoms. Most metals' empty p shells aren't projected on, so their neighbours' counts and shares take in part of that weight.", "The empty d shell of Cs isn't projected on, so the other atoms' shares take in part of that weight.", "The d shell of Cm is wide enough to take in part of the neighbours' states, so its weight in the filled states can be too high.", "These states are calculated without spin–orbit coupling, which would split At 6p and Cs 5p.", "The remaining notes are on the crystal's structure and ground state.", "Nearly all the compounds of At and Cm from which the hull is built are copies of like elements' compounds, so a missing competing phase is likelier than usual.", "Spin–orbit coupling, left out unless a result names it, is strong in At. In our r²SCAN tests it raised four astatides' formation energies by 0.2 eV per At atom, lowered KAtF₄'s by as much, and narrowed the astatides' gaps by up to 0.9 eV.", "The gap in r²SCAN+rVV10 is typically 20 to 30% too narrow, by our tests.", "With spin–orbit coupling a gap in r²SCAN+rVV10 is usually too narrow, so it needn't be nearer the real one than the gap without.", "r²SCAN+rVV10 can choose the wrong magnetic order, or give one to a crystal that really has none."], "caution": "The crystal's structure or ground state is in some doubt; see the notes after the results.", "structure": {"cell": {"a": 12.274}, "sites": [["Cs", "8c", 0.25, 0.25, 0.25], ["Li", "4a", 0, 0, 0], ["Cm", "4b", 0.5, 0.5, 0.5], ["At", "24e", 0.2448, 0, 0]], "relaxed_in": "r²SCAN+rVV10", "starting_structure": "a guess, made by putting other elements into another crystal's structure, with its cell estimated from like compounds, by learned potentials and a fit to DFT's volumes"}, "values": {"filled_shells": {"Cs 5p": {"electrons_per_atom": 6.0, "centre_eV": -7.98, "lower_mark_eV": -8.0, "upper_mark_eV": -8.0}, "Cm 6d": {"electrons_per_atom": 1.9, "centre_eV": -2.66, "lower_mark_eV": -12.0, "upper_mark_eV": -1.0}, "Cm 5f": {"electrons_per_atom": 7.2, "centre_eV": -2.93, "lower_mark_eV": -3.1, "upper_mark_eV": -2.4}, "At 6p": {"electrons_per_atom": 5.4, "centre_eV": -1.37, "lower_mark_eV": -2.6, "upper_mark_eV": -0.4}}, "shares_within_0.3_eV_of_the_valence_band_top_percent": {"At 6p": 98, "Cm 5f": 1, "the rest": 1}, "shares_within_0.3_eV_of_the_conduction_band_bottom_percent": {"Cm 5f": 96, "At 6p": 2, "the rest": 2}, "shares_of_the_highest_filled_state_percent": {"At 6p": 100}, "shares_of_the_lowest_empty_state_percent": {"Cm 5f": 99, "the rest": 1}}, "ground_state": {"method": "r²SCAN+rVV10", "program": "our DFT code", "energy_above_hull_meV_per_atom": 13, "magnetic_order": "antiferromagnetic", "kind_of_order_is_decided_in_this_method": false}, "notes_on_the_results": {"notes": ["The highest energy at which Cs 5p holds most of the states is −7.94 eV, and the next band begins 4.10 eV above that.", "The remaining notes are on the crystal's structure and ground state.", "The magnetic order is undecided, since the lowest states are too close to rank with confidence. The spins lie 8.7 Å or more apart and hardly couple, so they would be paramagnetic at all but the lowest temperatures.", "The ground state's band edges weren't searched for again with spin–orbit coupling, so its gap with that may be too wide."]}, "run_times": {"this_property": ["Our DFT code, r²SCAN+rVV10 single point with density of states (20 atoms, 3×3×3 k-mesh, 245-point k-mesh for the density of states, spin-polarised): 99 s on 16 vCPUs (AMD EPYC)."]}}